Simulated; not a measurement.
{"material": "P-4m2 CdZnTe₂(100) [zincblende (110)] on P6₃/mmc Na₃As(0001)", "family": "junctions of semiconductors and insulators", "design": {"substrate": "Na3As", "film": "CdZnTe2", "fit": 1}, "method": "One abrupt interface between two stoichiometric slabs in vacuum, at 0 K, with the film strained to the substrate. Indices are on the axes of each space group's standard setting. Each crystal was relaxed beforehand in r²SCAN+rVV10 in VASP. The learned potential PET-MAD ranked its faces and endings, and with D3 chose the arrangement, and but for magnetic metals and some other magnets set the film's thinning and inner displacements and each slab's far face, which DFT holds as they are. r²SCAN+rVV10 in our DFT code (PAW, 480 eV, dipole correction) relaxed up to 6 Å on each side of the interface, and the same atoms of each slab alone, for up to three pairs of endings. The values are those of the pair with the highest work of separation less the cost of its two cuts, which is the potential's less what the bare slabs gain in DFT. Band edges are those of the unstrained bulk crystals in HSE06, plus any spin–orbit shift from r²SCAN in VASP, lined up by the atoms' potentials in each slab's middle, and followed to the interface along any field there.", "check_against_measurements": {"summary": "The valence offsets were compared with published measurements on 103 pairs, whatever face was measured, and the conduction offsets on 40, many of them derived from measured gaps. They were 0.91 and 0.93 eV off (root mean square). Half of the valence offsets were within 0.38 eV, but 19 missed by over 1 eV, and the worst by 3.9 eV. Sorted afterwards, those with a face that is said to be made neutral by a partly filled plane, or with a warning of a field, did no better than predicting no change, and those with a gap of over 6 eV were about 1.2 eV off. The work and the dipole are unchecked. About a fifth of the library was added after this comparison: most of its magnets, ordered alloys and semimetals, every crystal of over 24 atoms, and those with Pr, Nd or a noble gas.", "properties": {"valence offset": {"bar": "missed, with a mean error in a change of 0.92 eV, against a bar of 0.35 and 1.76 for predicting no change", "least_change_taken_as_resolved": "0.95 eV"}, "conduction offset": {"bar": "missed, with a mean error in a change of 0.70 eV, against a bar of 0.35 and 1.42 for predicting no change", "least_change_taken_as_resolved": "0.95 eV"}}}, "warnings": ["Under this face, CdZnTe₂'s ordered cell has planes with unlike shares of Cd and Zn, where a random alloy's are alike. So its bare levels and the values belong to this ordering and ending, and needn't be the alloy's.", "CdZnTe₂ is a small ordered cell, which stands for a crystal whose mixed atoms are usually disordered. Its gap and band edges may differ from a random one's by a few tenths of an eV.", "Nothing tests how far the two crystals would react in time, or whether this interface could be grown. Other faces, endings or oxygen contents can give very different values."], "caution": "Some of these results are doubtful; see the notes after them.", "substrate": {"formula": "Na3As", "space_group": "P6_3/mmc", "lattice_lengths_A": [5.011, 5.011, 8.929], "face": "(0001)", "cells_in_the_ending": 1, "outer_planes_before_relaxing": "Na, NaAs at 1.5 Å", "on_the_relaxed_bare_face": "each element's outermost atom lies at a depth of 0.0 Å for Na and 1.5 Å for As", "hse06_gap_eV": 0.72, "r2scan_rvv10_gap_without_spin_orbit_coupling_eV": 0.69, "spin_orbit_coupling_included": true, "bare_ionisation_energy_eV": 2.86, "bare_electron_affinity_eV": 2.14}, "film": {"formula": "CdZnTe2", "space_group": "P-4m2", "lattice_lengths_A": [4.431, 4.431, 6.381], "face": "(100)", "cells_in_the_ending": 1, "outer_planes_before_relaxing": "CdTe, ZnTe at 2.2 Å", "on_the_relaxed_bare_face": "each element's outermost atom lies at a depth of 0.0 Å for Te, 0.7 Å for Cd and 2.3 Å for Zn", "note": "The lattice lengths are the unstrained crystal's, and the bare levels the strained film's.", "hse06_gap_eV": 1.53, "r2scan_rvv10_gap_without_spin_orbit_coupling_eV": 1.36, "spin_orbit_coupling_included": true, "bare_ionisation_energy_eV": 5.29, "bare_electron_affinity_eV": 3.76}, "fit": "4 cells of CdZnTe₂(100) on 5 of Na₃As(0001), with [010] along [1-100], in 108.7 Å² and 180 atoms; the film is strained by −1.8% and −2.1% in the plane and +1.8% along its normal", "values": {"valence_offset_eV": -0.8, "conduction_offset_eV": 0.01, "work_of_separation_J_per_m2": 0.57, "shortest_distance_across_A": 2.6, "interface_dipole_eV": 1.63, "alignment": "between types I and II, as the two conduction edges are nearly level"}, "standard_errors": {}, "definitions": {"valence_offset_eV": "The film's valence edge less the substrate's.", "conduction_offset_eV": "The film's conduction edge less the substrate's.", "work_of_separation_J_per_m2": "The energy to part the interface into two relaxed slabs, with the film still strained.", "shortest_distance_across_A": "The shortest distance between an atom of the substrate and one of the film.", "interface_dipole_eV": "How far joining raises the film's levels against the substrate's, from where a common vacuum level puts them."}, "search": ["the learned potential PET-MAD, with D3's dispersion, relaxed 32 placings of 2 pairs of endings, and has a work of separation of 0.66 J/m² for this one", "Na₃As ends, before relaxing and in one cell of its face, in Na, NaAs at 1.5 Å", "CdZnTe₂ ends, before relaxing and in one cell of its face, in CdTe, ZnTe at 2.2 Å", "CdZnTe₂'s indices are on its ordered cell's axes, and its (100) is the (110) face of its parent zincblende"], "other_endings": ["in the same DFT with CdZnTe₂ ending in ZnTe, CdTe at 2.2 Å, which ranks 0.33 J/m² behind: valence offset −1.63 eV, conduction offset −0.82 eV, dipole +0.90 eV and work of separation 0.24 J/m², with a bare ionisation energy of 5.39 eV for CdZnTe₂ and Te–Na nearest across (its joined cell's furthest atom, of Na, moved 0.78 Å; less sure, for charge in r²SCAN's own bands)"], "bonding": "shortest distance across 2.60 Å (Cd–As, the film's atom first); contacts within 1.17 times their covalent radii and 0.7 Å of both atoms' shortest: Cd–As 1.8 per nm² at 2.60–2.61 Å, Te–Na 8.3 per nm² at 2.91–3.41 Å, Cd–Na 4.6 per nm² at 3.28–3.56 Å", "structure": {"cell_A": [[0.0, 8.679, 0.0], [-12.527, -4.339, 0.0], [0.0, 0.0, 57.6]], "symbols": "Na Na As Na Na Na As Na Na Na As Na Na Na As Na Na Na As Na Na Na As Na Na Na As Na Na Na As Na Na Na As Na Na Na As Na Na Na As Na Na Na As Na Na Na As Na Na Na As Na Na Na As Na Na Na As Na Na Na As Na Na Na As Na Na Na As Na Na Na As Na Na Na As Na Na Na As Na Na Na As Na Na Na As Na Na Na As Na Zn Te Cd Te Zn Te Cd Te Zn Te Cd Te Zn Te Cd Te Zn Te Cd Te Zn Te Cd Te Zn Te Cd Te Zn Te Cd Te Zn Te Cd Te Zn Te Cd Te Zn Te Cd Te Zn Te Cd Te Zn Te Cd Te Zn Te Cd Te Zn Te Cd Te Zn Te Cd Te Zn Te Cd Te Zn Te Cd Te Zn Te Cd Te Zn Te Cd Te", "substrate_atoms": 100, "positions_from_the_learned_potential_A": [[-10.02, 2.89, 7.19], [-10.02, -0.0, 8.7], [-7.52, 1.44, 8.62], [-10.03, 2.89, 10.18], [-7.53, 1.44, 11.6], [-10.02, -0.0, 13.12], [-10.02, 2.89, 13.12], [-7.52, 1.45, 14.63], [-10.02, 2.89, 16.08], [-10.02, -0.0, 17.59], [-7.52, 1.45, 17.59], [-10.02, 2.89, 19.1], [-7.52, 1.45, 20.54], [-10.02, -0.0, 22.05], [-10.02, 2.89, 22.05], [-7.56, 1.54, 23.48], [-10.08, 2.75, 25.07], [-10.25, 0.07, 26.75], [-7.58, 1.41, 26.33], [-9.39, 2.97, 28.27], [-5.01, 2.89, 7.19], [-5.01, -0.0, 8.7], [-2.5, 1.44, 8.62], [-5.02, 2.89, 10.18], [-2.52, 1.44, 11.6], [-5.01, -0.0, 13.12], [-5.01, 2.89, 13.12], [-2.51, 1.45, 14.63], [-5.01, 2.89, 16.08], [-5.01, -0.0, 17.59], [-2.51, 1.45, 17.59], [-5.01, 2.89, 19.1], [-2.51, 1.45, 20.54], [-5.01, -0.0, 22.05], [-5.01, 2.89, 22.05], [-2.42, 1.37, 23.55], [-4.91, 2.66, 24.92], [-5.02, -0.21, 26.78], [-2.68, 1.34, 26.42], [-5.2, 2.64, 27.73], [-7.51, -1.45, 7.19], [-7.51, 4.34, 8.7], [-5.01, 5.78, 8.62], [-7.52, -1.45, 10.18], [-5.02, 5.78, 11.6], [-7.52, 4.34, 13.12], [-7.52, -1.45, 13.12], [-5.01, 5.79, 14.63], [-7.52, -1.45, 16.08], [-7.52, 4.34, 17.59], [-5.01, 5.79, 17.59], [-7.52, -1.45, 19.1], [-5.01, 5.79, 20.54], [-7.52, 4.34, 22.05], [-7.52, -1.45, 22.05], [-4.93, 5.78, 23.59], [-7.61, -1.22, 24.94], [-7.37, 4.37, 26.5], [-4.75, 5.61, 26.55], [-7.83, -1.18, 27.96], [-12.52, -1.45, 7.19], [-12.53, 4.34, 8.7], [-10.02, -2.9, 8.62], [-0.01, 2.89, 10.18], [-10.03, -2.89, 11.6], [0.0, 0.0, 13.12], [-0.0, 2.89, 13.12], [-10.02, -2.89, 14.63], [-0.0, 2.89, 16.08], [0.0, 0.0, 17.59], [-10.02, -2.89, 17.59], [-0.0, 2.89, 19.1], [-10.02, -2.89, 20.54], [0.0, 0.0, 22.05], [-0.0, 2.89, 22.05], [-10.08, -2.92, 23.59], [-0.02, 2.97, 25.21], [-0.02, 0.05, 26.8], [-9.9, -2.87, 26.69], [-2.29, 1.27, 29.19], [-2.5, 7.23, 7.19], [-2.5, 4.34, 8.7], [-12.53, 1.44, 8.62], [-2.51, 7.23, 10.18], [-0.01, 5.78, 11.6], [-2.51, 4.34, 13.12], [-2.51, 7.23, 13.12], [-0.0, 5.79, 14.63], [-2.51, 7.23, 16.08], [-2.51, 4.34, 17.59], [-0.0, 5.79, 17.59], [-2.51, 7.23, 19.1], [-0.0, 5.79, 20.54], [-2.51, 4.34, 22.05], [-2.51, 7.23, 22.05], [-0.03, 5.79, 23.44], [-2.42, 7.22, 25.21], [-2.27, 4.12, 26.71], [-12.51, 1.56, 26.19], [-1.62, 6.38, 28.47], [-8.25, -0.47, 49.58], [-9.4, 1.7, 50.41], [-10.86, 1.7, 48.02], [-6.38, -0.47, 47.81], [-7.86, -0.48, 45.64], [-9.33, 1.69, 45.64], [-10.98, 1.69, 43.38], [-6.46, -0.48, 43.38], [-7.86, -0.48, 41.13], [-9.33, 1.69, 41.13], [-10.98, 1.69, 38.87], [-6.46, -0.48, 38.87], [-7.86, -0.48, 36.62], [-9.33, 1.69, 36.62], [-10.94, 1.71, 34.38], [-6.39, -0.57, 34.45], [-7.76, -0.6, 32.23], [-9.18, 1.67, 32.16], [-11.4, 1.44, 30.6], [-6.14, -0.44, 30.18], [-1.99, -0.47, 49.58], [-3.14, 1.7, 50.41], [-4.6, 1.7, 48.02], [-0.11, 8.21, 47.81], [-1.59, -0.48, 45.64], [-3.07, 1.69, 45.64], [-4.71, 1.69, 43.38], [-0.19, 8.2, 43.38], [-1.59, -0.48, 41.13], [-3.07, 1.69, 41.13], [-4.71, 1.69, 38.87], [-0.19, 8.2, 38.87], [-1.59, -0.48, 36.62], [-3.07, 1.69, 36.62], [-4.8, 1.69, 34.47], [-0.17, 8.21, 34.41], [-1.55, 8.09, 32.18], [-2.94, 1.71, 32.29], [-5.26, 2.05, 30.89], [-12.44, 3.94, 30.1], [-8.25, 3.87, 49.58], [-9.4, -2.64, 50.41], [-10.86, -2.64, 48.02], [-6.38, 3.87, 47.81], [-7.86, 3.86, 45.64], [-9.33, -2.65, 45.64], [-10.98, -2.65, 43.38], [-6.46, 3.86, 43.38], [-7.86, 3.86, 41.13], [-9.33, -2.65, 41.13], [-10.98, -2.65, 38.87], [-6.46, 3.86, 38.87], [-7.86, 3.86, 36.62], [-9.33, -2.65, 36.62], [-10.94, -2.61, 34.32], [-6.46, 3.93, 34.36], [-8.02, 4.08, 32.25], [-9.51, -2.5, 31.9], [-10.73, -2.53, 29.16], [-6.78, 4.08, 29.94], [-1.99, 3.87, 49.58], [-3.14, 6.04, 50.41], [-4.6, 6.04, 48.02], [-0.11, 3.87, 47.81], [-1.59, 3.86, 45.64], [-3.07, 6.03, 45.64], [-4.71, 6.03, 43.38], [-0.19, 3.86, 43.38], [-1.59, 3.86, 41.13], [-3.07, 6.03, 41.13], [-4.71, 6.03, 38.87], [-0.19, 3.86, 38.87], [-1.59, 3.86, 36.62], [-3.07, 6.03, 36.62], [-4.54, 6.0, 34.21], [-0.16, 3.9, 34.39], [-1.48, 3.91, 32.13], [-3.08, 5.98, 31.76], [-4.77, 5.94, 29.15], [-0.35, 3.7, 29.72]], "relaxed_positions_A": [[-10.02, 2.89, 7.19], [-10.02, -0.0, 8.7], [-7.52, 1.44, 8.62], [-10.03, 2.89, 10.18], [-7.53, 1.44, 11.6], [-10.02, 0.0, 13.12], [-10.02, 2.89, 13.12], [-7.52, 1.45, 14.63], [-10.02, 2.89, 16.08], [-10.02, 0.0, 17.59], [-7.52, 1.45, 17.59], [-10.02, 2.89, 19.1], [-7.52, 1.45, 20.54], [-10.02, 0.0, 22.05], [-10.02, 2.89, 22.05], [-7.55, 1.56, 23.47], [-10.08, 2.71, 25.04], [-10.22, 0.07, 26.77], [-7.55, 1.42, 26.34], [-9.37, 2.98, 28.21], [-5.01, 2.89, 7.19], [-5.01, -0.0, 8.7], [-2.5, 1.44, 8.62], [-5.02, 2.89, 10.18], [-2.52, 1.44, 11.6], [-5.01, 0.0, 13.12], [-5.01, 2.89, 13.12], [-2.51, 1.45, 14.63], [-5.01, 2.89, 16.08], [-5.01, 0.0, 17.59], [-2.51, 1.45, 17.59], [-5.01, 2.89, 19.1], [-2.51, 1.45, 20.54], [-5.01, 0.0, 22.05], [-5.01, 2.89, 22.05], [-2.41, 1.37, 23.53], [-4.91, 2.63, 24.9], [-4.99, -0.19, 26.77], [-2.64, 1.37, 26.4], [-5.17, 2.69, 27.74], [-7.51, -1.45, 7.19], [-7.51, 4.34, 8.7], [-5.01, 5.78, 8.62], [-7.52, -1.45, 10.18], [-5.02, 5.78, 11.6], [-7.52, 4.34, 13.12], [-7.52, -1.45, 13.12], [-5.01, 5.79, 14.63], [-7.52, -1.45, 16.08], [-7.52, 4.34, 17.59], [-5.01, 5.79, 17.59], [-7.52, -1.45, 19.1], [-5.01, 5.79, 20.54], [-7.52, 4.34, 22.05], [-7.52, -1.45, 22.05], [-4.92, 5.79, 23.58], [-7.61, -1.19, 24.93], [-7.37, 4.38, 26.44], [-4.75, 5.63, 26.61], [-7.78, -1.18, 27.97], [-12.52, -1.45, 7.19], [-12.53, 4.34, 8.7], [-10.02, -2.9, 8.62], [-0.01, 2.89, 10.18], [-10.03, -2.89, 11.6], [0.0, 0.0, 13.12], [0.0, 2.89, 13.12], [-10.02, -2.89, 14.63], [0.0, 2.89, 16.08], [0.0, 0.0, 17.59], [-10.02, -2.89, 17.59], [0.0, 2.89, 19.1], [-10.02, -2.89, 20.54], [0.0, 0.0, 22.05], [0.0, 2.89, 22.05], [-10.09, -2.93, 23.57], [-0.02, 2.97, 25.18], [0.0, 0.06, 26.79], [-9.89, -2.87, 26.73], [-2.3, 1.31, 29.17], [-2.5, 7.23, 7.19], [-2.5, 4.34, 8.7], [-12.53, 1.44, 8.62], [-2.51, 7.23, 10.18], [-0.01, 5.78, 11.6], [-2.51, 4.34, 13.12], [-2.51, 7.23, 13.12], [0.0, 5.79, 14.63], [-2.51, 7.23, 16.08], [-2.51, 4.34, 17.59], [0.0, 5.79, 17.59], [-2.51, 7.23, 19.1], [0.0, 5.79, 20.54], [-2.51, 4.34, 22.05], [-2.51, 7.23, 22.05], [-0.03, 5.79, 23.46], [-2.39, 7.23, 25.2], [-2.25, 4.14, 26.73], [-12.48, 1.56, 26.25], [-1.63, 6.45, 28.48], [-8.28, -0.45, 49.66], [-9.43, 1.72, 50.49], [-10.89, 1.71, 48.1], [-6.41, -0.46, 47.89], [-7.89, -0.47, 45.71], [-9.36, 1.7, 45.71], [-11.01, 1.7, 43.46], [-6.49, -0.47, 43.46], [-7.89, -0.47, 41.21], [-9.36, 1.7, 41.21], [-11.01, 1.7, 38.95], [-6.49, -0.47, 38.95], [-7.89, -0.47, 36.7], [-9.36, 1.7, 36.7], [-10.95, 1.71, 34.42], [-6.41, -0.55, 34.54], [-7.8, -0.63, 32.32], [-9.22, 1.66, 32.22], [-11.38, 1.5, 30.54], [-6.18, -0.49, 30.28], [-2.02, -0.45, 49.66], [-3.17, 1.72, 50.49], [-4.63, 1.71, 48.1], [-0.14, 8.22, 47.89], [-1.62, -0.47, 45.71], [-3.1, 1.7, 45.71], [-4.74, 1.7, 43.46], [-0.22, 8.21, 43.46], [-1.62, -0.47, 41.21], [-3.1, 1.7, 41.21], [-4.74, 1.7, 38.95], [-0.22, 8.21, 38.95], [-1.62, -0.47, 36.7], [-3.1, 1.7, 36.7], [-4.81, 1.7, 34.5], [-0.2, 8.2, 34.49], [-1.58, 8.08, 32.25], [-2.97, 1.71, 32.34], [-5.31, 2.0, 30.94], [-12.48, 3.99, 30.18], [-8.28, 3.89, 49.66], [-9.43, -2.62, 50.49], [-10.89, -2.63, 48.1], [-6.41, 3.88, 47.89], [-7.89, 3.87, 45.71], [-9.36, -2.64, 45.71], [-11.01, -2.64, 43.46], [-6.49, 3.87, 43.46], [-7.89, 3.87, 41.21], [-9.36, -2.64, 41.21], [-11.01, -2.64, 38.95], [-6.49, 3.87, 38.95], [-7.89, 3.87, 36.7], [-9.36, -2.64, 36.7], [-10.99, -2.61, 34.38], [-6.48, 3.94, 34.45], [-8.02, 4.07, 32.31], [-9.54, -2.52, 31.99], [-10.73, -2.52, 29.18], [-6.79, 4.06, 30.0], [-2.02, 3.89, 49.66], [-3.17, 6.06, 50.49], [-4.63, 6.05, 48.1], [-0.14, 3.88, 47.89], [-1.62, 3.87, 45.71], [-3.1, 6.04, 45.71], [-4.74, 6.04, 43.46], [-0.22, 3.87, 43.46], [-1.62, 3.87, 41.21], [-3.1, 6.04, 41.21], [-4.74, 6.04, 38.95], [-0.22, 3.87, 38.95], [-1.62, 3.87, 36.7], [-3.1, 6.04, 36.7], [-4.56, 6.01, 34.27], [-0.19, 3.91, 34.49], [-1.47, 3.9, 32.2], [-3.1, 5.96, 31.86], [-4.8, 5.93, 29.19], [-0.34, 3.71, 29.82]], "largest_force_eV_per_A": 0.016}, "notes_on_the_results": {"warnings": ["The joined cell has rearranged, moving an atom of Na in Na₃As by 3.0 Å, and another search could end elsewhere."]}, "run_times": ["structure search with the learned potential PET-MAD and D3 (180 atoms): 357 s on 16 vCPUs (AMD EPYC).", "r²SCAN+rVV10 potentials and edges of a bulk crystal in our DFT code, 2 runs (4 to 8 atoms): 5 s each on 16 vCPUs (AMD EPYC).", "HSE06 band edges of a bulk crystal in our DFT code, 2 runs (4 to 8 atoms): 8 s each on 16 vCPUs (AMD EPYC, Intel Xeon).", "r²SCAN+rVV10 relaxation of a slab in our DFT code, 5 runs (80 to 180 atoms): 62 to 942 s each on 16 vCPUs (AMD EPYC, Intel Xeon).", "r²SCAN+rVV10 single point of a slab in our DFT code, 5 runs (80 to 180 atoms): 79 to 607 s each on 16 vCPUs (AMD EPYC, Intel Xeon)."]}